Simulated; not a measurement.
{"reaction": "RuF5 + SiCl2 → Ru(SiCl2F)F4", "what": "Insertion in the gas: SiCl2 inserts into the Ru–F bond.", "about": "One reaction of two uncharged molecules in the gas. The first is a precursor for atomic layer or chemical vapour deposition, a fragment of one or the product of its earlier exchanges, and the other a co-reactant, etchant, by-product or radical that it may meet. Such reactions run where doses overlap, and are only analogues of those on a surface. The reaction was listed by rule, so the same pair may react faster in another way, and its molecules may never have been made. Each is taken as a monomer, though some, such as BH3 and many of Al's, dimerise. Formulas show which atoms are joined, and no multiple bonds.", "method": {"program": "PySCF 2.15.1, in Gaussian basis sets with density fitting. Elements beyond Kr have scalar-relativistic core potentials, and lighter ones no relativity.", "search": "The learned potential OrbMol-v2 searched each molecule's shapes, conformers and spins. It sought the path from random guesses with the bonds half made, and by drawing the free molecules together, and followed each saddle down on both sides. Isomers of one complex are taken to interconvert freely.", "structures": "The lowest few forms of each molecule and the lowest path's saddles were relaxed in ωB97X-D3(BJ), in def2-TZVP with def2-SVP on C and H. So were that path's intermediates, and the reactants' complex and the deepest one where the potential binds them by over 34 kJ/mol, in one whole spin. That functional also gave the harmonic vibrations (by finite differences), the dipoles, the Mayer bond orders and the Hirshfeld charges, whose free atoms are spherical, spin-restricted Hartree–Fock ones.", "energies": "Single points on those structures in def2-TZVPD, with no counterpoise correction. ωB97M-V is the main method, and each molecule has the spin that is lowest in it. Open shells are unrestricted, and so is a singlet saddle, pair's complex or molecule with a partly filled d shell, where ωB97X-D3(BJ) finds that lower. Those states were tested for stability only in that functional, from which the others start. The d⁰ molecules of Cr, Ru and Os were tested too, unless a doubt says otherwise, but are taken as open shells only where all four functionals prefer that by 8 kJ/mol or more, since exact exchange favours it. Other singlet molecules are restricted and untested. r²SCAN has no exact exchange, and usually puts barriers too low. Spin–orbit coupling is left out, but for the levels of free O, OH and halogen atoms, which are from separate first-order PBE0 runs in our DFT code.", "CCSD(T)": "On restricted Hartree–Fock orbitals with a frozen core, in def2-TZVPP, plus MP2's change on going to def2-QZVPP. It isn't extrapolated to a complete basis. Transition metals' outer s and p shells, and the d shells of Ga to Br and In to I, are correlated in these valence bases with no counterpoise correction, which overbinds their saddles and complexes (by up to 26 kJ/mol, or 39%, in a few tests in MP2).", "thermal_terms": "Ideal gases at 1 bar, of rigid rotors with unscaled harmonic vibrations, each in one conformer. The entropy of modes under about 100 cm⁻¹ is damped by Grimme's formula. All the methods share these terms.", "rates": "Transition-state theory from the free reactants over each saddle, with Eckart's tunnelling. That is in series with their meeting, as hard spheres 5 Å across, and with the products' parting, by detailed balance with such a meeting (or for a single product, with its falling apart at kT/h). They're forward rates, in the limit of high pressure, with any complex in a steady state. An error of 10 kJ/mol changes one eightfold at 300 °C. The shared entropies' error can be tenfold too, and isn't in the spread."}, "known_errors": ["Against measurements on small molecules, ωB97M-V missed three of our five marks. Its reaction enthalpies are off by 7 kJ/mol on average (8%) in 27 cases with no transition metal, which passed, and by 20 (24%) in 14 with one, which missed. Its 16 rates of abstraction are off threefold on average, which passed. Its 12 other rates are off twentyfold, and their changes between like cases by 106%, which missed. The worst are its only two of transition metals: Ti(NMe2)4 with NH3 is ten million times too slow, for no known reason, and Fe(CO)4 with H2, which changes spin, 20,000 times too fast. Its 20 activation energies are off by 7 kJ/mol (42%), which missed. In that order CCSD(T), which lacks that Ti case, is off by 6%, 16%, elevenfold, eightfold and 21%. Four more cases have no calculated rate. Nearly all the rates are of silanes and germanes, and none is of Mo, W, Ru, Rh or Ir, nor of an exchange between centres, a silylation, an addition to an oxo or a transfer of O.", "In 47 random cases with a rate, most of them small, a separate search from other random starts gave one over ten times higher in 1 (2%), by 300,000 times, and over ten times lower in 2.", "DFT refines only the potential's lowest saddle for a stage, unless that fails. "], "molecules": {"RuF5": {"spin": "quartet", "reacting_bonds": ["Ru–F 1.83 Å, order 0.89"], "charges_e": ["Ru +1.02"], "dipole_D": 0.68, "symmetry_number": 4}, "SiCl2": {"spin": "singlet", "dipole_D": 0.89, "symmetry_number": 2}, "Ru(SiCl2F)F4": {"spin": "quartet", "reacting_bonds": ["Ru–Si 2.42 Å, order 0.83", "Si–F 1.57 Å, order 1.24"], "charges_e": ["Ru +0.75", "Si +0.38"], "dipole_D": 2.02, "symmetry_number": 1}}, "the_parted_bond_in_the_product": "Ru–F 3.22 Å, order 0.00", "reaction_enthalpy_at_298_K_kJ_mol": {"ωB97M-V": -430.2, "PW6B95-D3(BJ)": -422.5, "PBE0-D3(BJ)": -423.2, "r²SCAN-D4": -410.5, "CCSD(T)": -442.9, "range": "32.4 kJ/mol, 8% of their mean size", "signs": "agree"}, "of_which_zero_point_kJ_mol": 6.5, "reaction_entropy_at_298_K_J_mol_K": -158.5, "ωB97M-V_reaction_free_energy_at_1_bar_kJ_mol": {"100 °C": -370.1, "200 °C": -352.9, "300 °C": -335.7, "400 °C": -318.5}, "paths": [{"whole_spin": "quartet", "tries": 64, "path": "The lowest found. A lower one may exist.", "stages": [{"no_barrier": "On the potential the free reactants can fall together into the product with no barrier. ωB97X-D3(BJ) single points at 24 places on that approach, from +24 to -460 kJ/mol over those molecules in their lowest spins, show none over 4 kJ/mol, though one between two of them wouldn't show, and that functional and basis tend to bind more than ωB97M-V does."}], "lowest_complexes_found": [{"what": "the reactants' complex", "enthalpy_over_the_free_reactants_at_298_K_kJ_mol": {"ωB97M-V": -155.0, "PW6B95-D3(BJ)": -157.6, "PBE0-D3(BJ)": -152.7, "r²SCAN-D4": -163.5, "range": "10.8 kJ/mol, 7% of their mean size", "signs": "agree"}, "entropy_at_298_K_J_mol_K": -167.4, "parting": ["Ru–F 2.05 Å, order 0.36"], "forming": ["Ru–Si 3.23 Å, order 0.05", "Si–F 1.79 Å, order 0.63"], "other_bonds_between_the_two": ["Ru–Cl 2.32 Å, order 0.82"], "charge_on_the_first_reactants_atoms_e": -0.08, "spin_on_them": 2.9}]}], "rates": {"no_saddle": "The methods enter only by the reaction's free energy, so their agreement says nothing of the rate's error.", "°C": [100, 200, 300, 400], "log10_rate_constant_cm3_per_molecule_and_s": {"hard spheres": [-9.6, -9.5, -9.5, -9.4]}, "ωB97M-V_log10_chance_per_collision": [0.0, 0.0, 0.0, 0.0], "ωB97M-V_limited_at_300_°C_by": "the reactants' meeting, so this is only a ceiling, and the need to line up can make the real rate far lower"}, "doubts": ["A single product has to lose its energy in collisions, so at a reactor's low pressure the rate can be far lower, or the product may fall apart in another way.", "Some of these results are doubtful; see the notes after them."], "notes_on_the_results": {"doubts": ["In ωB97X-D3(BJ) Ru(SiCl2F)F4 has a quartet form at least 148 kJ/mol lower, in which a new F–Si bond has formed and a ligand has left the Ru, so it may not last."]}, "run_times": ["search over shapes, conformers and spins, with the learned potential OrbMol-v2, 3 runs (3 to 9 atoms): 10 to 60 s each on 4 vCPUs (AMD EPYC).", "ωB97X-D3(BJ) relaxations and vibrations, and single points in four functionals, in PySCF, 2 runs (6 to 9 atoms): 4,387 to 4,537 s each on 16 vCPUs (AMD EPYC, Intel Xeon).", "ωB97X-D3(BJ) relaxations and vibrations, and single points in four functionals, in PySCF (3 atoms): 74 s on 4 vCPUs (AMD EPYC).", "search for a reaction's path, with the learned potential OrbMol-v2 (9 atoms): 93 s on 16 vCPUs (Intel Xeon).", "ωB97X-D3(BJ) single points along a path, in PySCF (9 atoms): 1,407 s on 16 vCPUs (AMD EPYC).", "ωB97X-D3(BJ) relaxation of a complex, its vibrations, and single points in four functionals, in PySCF (9 atoms): 2,794 s on 16 vCPUs (AMD EPYC).", "CCSD(T) in a triple-zeta basis, and MP2 in that and a quadruple-zeta one, in PySCF (6 atoms): 1,750 s on 16 vCPUs (AMD EPYC).", "CCSD(T) in a triple-zeta basis, and MP2 in that and a quadruple-zeta one, in PySCF (3 atoms): 32 s on 4 vCPUs (AMD EPYC).", "CCSD(T) in a triple-zeta basis, and MP2 in that and a quadruple-zeta one, in PySCF (9 atoms): 15,335 s on 32 vCPUs (AMD EPYC)."]}